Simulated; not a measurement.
{"material": "Pm-3m HoMg(110) on F-43m ScNiBi(110)", "family": "metals on semiconductors and insulators", "design": {"substrate": "ScNiBi", "film": "HoMg", "fit": 1}, "method": "One abrupt interface between two stoichiometric slabs in vacuum, at 0 K, with the film strained to the substrate. Indices are on the axes of each space group's standard setting. Each crystal was relaxed beforehand in r²SCAN+rVV10 in VASP. The learned potential PET-MAD ranked its faces and endings, and with D3 chose the arrangement, and but for magnetic metals and some other magnets set the film's thinning and inner displacements and each slab's far face, which DFT holds as they are. r²SCAN+rVV10 in our DFT code (PAW, 480 eV, dipole correction) relaxed up to 6 Å on each side of the interface, and the same atoms of each slab alone, for up to three pairs of endings. The values are those of the pair with the highest work of separation less the cost of its two cuts, which is the potential's less what the bare slabs gain in DFT. Band edges are those of the unstrained bulk crystals in HSE06, plus any spin–orbit shift from r²SCAN in VASP, lined up by the atoms' potentials in each slab's middle, and followed to the interface along any field there.", "check_against_measurements": {"summary": "The barriers were compared with published measurements on 249 pairs, whatever face was measured and with a pair's two barriers related by its measured gap, and were 0.45 eV off for electrons and 0.53 for holes (root mean square), with the largest misses on wide gaps. Their differences between two substrates under one metal beat predicting none, though for electrons only narrowly without the gaps of over 5 eV, but those between two metals on one substrate didn't: they were 0.44 eV off against 0.38, though 70% of those measured at 0.2 eV or more had the right sign. The works were compared with those of 62 pairs, mostly from liquid drops on ceramics or glass and then raised by 28% (the median by which the solid metals' calculated surface energies exceed their liquids' measured surface tensions), and were 0.76 J/m² too high on average, most of all on nitrides, SiC and diamond, and their differences were worse than predicting none (1.04 against 0.54 J/m²). The dipole is unchecked. Where two metals' barriers were calculated to differ by 0.65 eV or more, the measured difference was typically a third of that, so a ranking of metals is the calculation's, and may not hold in real contacts. The 25 electron barriers that were calculated at 0.6 eV or less, with 1.5 eV or more for holes, were 0.5 eV too low on average. About a fifth of the library was added after this comparison: most of its magnets, ordered alloys and semimetals, every crystal of over 24 atoms, and those with Pr, Nd or a noble gas. Eleven electron barriers with those metals, seven of them Cr's, were then 0.77 eV off, or 0.43 without Cr on BN, which was 2.2 eV too low. Three more were stopped unfinished.", "properties": {"electron barrier": {"bar": "missed, with an error in a change of substrate of 0.63 eV, against a bar of 0.40 and 1.31 for predicting no change", "least_change_taken_as_resolved": "0.65 eV"}, "hole barrier": {"bar": "missed, with an error in a change of substrate of 0.80 eV, against a bar of 0.40 and 1.71 for predicting no change", "least_change_taken_as_resolved": "0.8 eV"}}, "failed": {"a barrier's change between two metals on one substrate": "an error of 0.44 eV, against a bar of 0.40 and 0.38 for predicting no change", "work of separation": "an error in a change of 1.04 J/m², against a bar of 0.45 and 0.54 for predicting no change"}}, "known_limit": "Against measurements of liquid metals on crystals with a gap, this method's works of separation did worse than predicting no change. They are those of ideal, clean faces, and can be many times the measured ones, above all on diamond, SiC and nitrides. Where our DFT code holds a lanthanide's 4f shell in the core, it uses pslibrary's PAW files with an added f projector. That projector was set by agreement with VASP, so a repeat in VASP isn't wholly independent. Our DFT code often warns that a k-mesh, which is shifted off Γ, lacks the crystal's symmetry. For 107 bulk crystals with that warning, the HSE06 gaps were within 0.1 eV of VASP's. Its effect on the slabs is untested.", "warnings": ["Spin–orbit coupling may close or invert ScNiBi's gap, which these edges don't allow for, so they may be out by a few tenths of an eV.", "The 4f electrons of Ho are held in the core, as for a trivalent atom, by pslibrary's PAW files with an added f projector that was set by agreement with VASP.", "Nothing tests how far the two crystals would react in time, or whether this interface could be grown. Other faces, endings or oxygen contents can give very different values."], "caution": "Some of these results are doubtful; see the notes after them.", "substrate": {"formula": "ScNiBi", "space_group": "F-43m", "lattice_lengths_A": [6.195, 6.195, 6.195], "face": "(110)", "cells_in_the_ending": 1, "outer_planes_before_relaxing": "ScNiBi, ScNiBi at 2.2 Å", "on_the_relaxed_bare_face": "each element's outermost atom lies at a depth of 0.0 Å for Bi, 0.3 Å for Sc and 0.4 Å for Ni", "hse06_gap_eV": 0.2, "r2scan_rvv10_gap_without_spin_orbit_coupling_eV": 0.26, "spin_orbit_coupling_included": true, "bare_ionisation_energy_eV": 3.84, "bare_electron_affinity_eV": 3.64}, "film": {"formula": "HoMg", "space_group": "Pm-3m", "lattice_lengths_A": [3.764, 3.764, 3.764], "face": "(110)", "cells_in_the_ending": 1, "outer_planes_before_relaxing": "HoMg, HoMg at 2.7 Å", "on_the_relaxed_bare_face": "each element's outermost atom lies at a depth of 0.0 Å for Mg and 0.3 Å for Ho", "note": "The lattice lengths are the unstrained crystal's, and the bare levels the strained film's.", "bare_work_function_eV": 3.77}, "fit": "4 cells of HoMg(110) on 3 of ScNiBi(110), with [001] along [1-1-2], in 81.4 Å² and 139 atoms; the film is strained by +0.8% and +0.8% in the plane and −0.3% along its normal", "values": {"electron_barrier_eV": 0.21, "hole_barrier_eV": -0.01, "work_of_separation_J_per_m2": 2.11, "shortest_distance_across_A": 2.64, "interface_dipole_eV": -0.08}, "standard_errors": {"electron_barrier_eV": 0.2, "hole_barrier_eV": 0.2, "interface_dipole_eV": 0.2}, "definitions": {"electron_barrier_eV": "The substrate's conduction edge less the Fermi level.", "hole_barrier_eV": "The Fermi level less the substrate's valence edge.", "work_of_separation_J_per_m2": "The energy to part the interface into two relaxed slabs, with the film still strained.", "shortest_distance_across_A": "The shortest distance between an atom of the substrate and one of the film.", "interface_dipole_eV": "How far joining raises the film's levels against the substrate's, from where a common vacuum level puts them.", "standard_errors": "Rough allowances for tied endings, a field in a slab, charge in r²SCAN's bands or a semimetal's gap on the k-mesh. They aren't statistical, and leave out the method's own error."}, "search": ["the learned potential PET-MAD, with D3's dispersion, relaxed 32 placings, and has a work of separation of 2.10 J/m² for this one", "ScNiBi ends, before relaxing and in one cell of its face, in ScNiBi, ScNiBi at 2.2 Å", "HoMg ends, before relaxing and in one cell of its face, in HoMg, HoMg at 2.7 Å", "the potential has no spin, and was given Y in place of Ho"], "other_endings": [], "bonding": "shortest distance across 2.64 Å (Ho–Ni, the film's atom first); contacts within 1.17 times their covalent radii and 0.7 Å of both atoms' shortest: Ho–Ni 2.5 per nm² at 2.64–3.21 Å, Mg–Ni 2.5 per nm² at 2.65–2.66 Å, Ho–Bi 4.9 per nm² at 3.06–3.51 Å, Mg–Bi 4.9 per nm² at 3.15–3.20 Å, Mg–Sc 4.9 per nm² at 3.19–3.26 Å, Ho–Sc 4.9 per nm² at 3.23–3.62 Å", "structure": {"cell_A": [[4.381, 6.195, 0.0], [-8.761, 6.195, 0.0], [0.0, 0.0, 50.4]], "symbols": "Sc Ni Bi Sc Ni Bi Sc Ni Bi Sc Ni Bi Sc Ni Bi Sc Ni Bi Sc Ni Bi Sc Ni Bi Sc Ni Bi Sc Ni Bi Sc Ni Bi Sc Ni Bi Sc Ni Bi Sc Ni Bi Sc Ni Bi Sc Ni Bi Sc Ni Bi Sc Ni Bi Sc Ni Bi Sc Ni Bi Sc Ni Bi Sc Ni Bi Sc Ni Bi Sc Ni Bi Sc Ni Bi Sc Ni Bi Sc Ni Bi Sc Ni Bi Sc Ni Bi Sc Ni Bi Sc Ni Bi Sc Ni Bi Sc Ni Bi Ho Mg Ho Mg Ho Mg Ho Mg Ho Mg Ho Mg Ho Mg Ho Mg Ho Mg Ho Mg Ho Mg Ho Mg Ho Mg Ho Mg Ho Mg Ho Mg Ho Mg Ho Mg Ho Mg Ho Mg", "substrate_atoms": 99, "positions_from_the_learned_potential_A": [[-4.38, 6.3, 7.82], [-2.19, 7.84, 7.89], [-4.38, 3.16, 7.51], [-2.19, 9.29, 9.83], [-4.38, 10.83, 9.88], [-2.19, 6.18, 9.91], [-4.38, 6.2, 12.08], [-2.19, 7.75, 12.09], [-4.38, 9.29, 12.07], [-2.19, 9.29, 14.25], [-4.38, 10.84, 14.25], [-2.19, 6.2, 14.25], [-0.0, 6.2, 16.44], [-2.19, 7.74, 16.44], [-4.38, 9.29, 16.44], [-2.19, 9.29, 18.63], [-4.38, 4.65, 18.63], [-2.19, 6.2, 18.63], [-4.38, 6.2, 20.82], [-2.19, 7.74, 20.82], [-0.0, 9.29, 20.82], [-2.19, 9.29, 23.01], [-4.38, 10.84, 23.01], [-2.19, 6.2, 23.01], [-4.39, 6.19, 25.18], [-2.19, 7.75, 25.17], [-4.38, 9.28, 25.19], [-2.19, 9.29, 27.38], [-4.36, 10.85, 27.33], [-2.2, 6.17, 27.31], [-4.37, 6.29, 29.49], [-2.2, 7.72, 29.42], [-4.34, 9.38, 29.7], [-0.0, 0.11, 7.82], [-6.57, 7.84, 7.89], [-4.38, 9.36, 7.51], [-6.57, 9.29, 9.83], [0.0, 4.64, 9.88], [-6.57, 6.18, 9.91], [0.0, 0.0, 12.08], [-6.57, 7.75, 12.09], [0.0, 3.1, 12.07], [2.19, 3.1, 14.25], [0.0, 4.65, 14.25], [-6.57, 6.2, 14.25], [-4.38, 6.2, 16.44], [-6.57, 7.74, 16.44], [-0.0, 3.1, 16.44], [2.19, 3.1, 18.63], [-4.38, 10.84, 18.63], [-6.57, 6.2, 18.63], [0.0, 0.0, 20.82], [-6.57, 7.74, 20.82], [-4.38, 9.29, 20.82], [2.19, 3.1, 23.01], [0.0, 4.65, 23.01], [-6.57, 6.2, 23.01], [-4.38, 12.38, 25.2], [-6.57, 7.75, 25.19], [0.0, 3.09, 25.2], [-6.54, 9.3, 27.44], [-0.01, 4.65, 27.32], [-6.55, 6.23, 27.39], [0.02, 0.09, 29.4], [-6.62, 7.78, 29.71], [-0.02, 3.25, 29.6], [-0.0, 6.3, 7.82], [-2.19, 1.65, 7.89], [0.0, 3.16, 7.51], [-2.19, 3.09, 9.83], [-4.38, 4.64, 9.88], [2.19, 6.18, 9.91], [0.0, 6.2, 12.08], [-2.19, 1.55, 12.09], [-4.38, 3.1, 12.07], [-2.19, 3.1, 14.25], [-4.38, 4.65, 14.25], [2.19, 6.2, 14.25], [4.38, 6.2, 16.44], [2.19, 7.74, 16.44], [-0.0, 9.29, 16.44], [-2.19, 3.1, 18.63], [-0.0, 4.65, 18.63], [2.19, 6.2, 18.63], [-0.0, 6.2, 20.82], [2.19, 7.74, 20.82], [-0.0, 3.1, 20.82], [-2.19, 3.1, 23.01], [-4.38, 4.65, 23.01], [2.19, 6.2, 23.01], [0.01, 6.19, 25.18], [-2.19, 1.55, 25.19], [-0.0, 9.28, 25.19], [-2.22, 3.07, 27.44], [-4.39, 4.63, 27.35], [2.17, 6.21, 27.38], [-0.03, 6.33, 29.48], [2.25, 7.6, 29.78], [-4.42, 3.17, 29.69], [-4.35, 4.7, 42.73], [-1.06, 4.7, 42.89], [-2.16, 3.15, 40.22], [-3.26, 6.25, 40.12], [-4.36, 4.71, 37.49], [-1.07, 4.71, 37.49], [-2.16, 3.16, 34.86], [-3.23, 6.35, 34.91], [-4.25, 4.68, 32.48], [-1.06, 4.83, 32.12], [0.03, 1.6, 42.73], [-5.44, 7.8, 42.89], [-6.54, 6.25, 40.22], [1.12, 3.16, 40.12], [0.02, 1.61, 37.49], [-5.45, 7.8, 37.49], [-6.57, 6.25, 34.9], [1.19, 3.23, 34.72], [-0.12, 1.66, 32.23], [-5.62, 7.62, 32.16], [-2.16, 7.8, 42.73], [1.13, 7.8, 42.89], [0.03, 6.25, 40.22], [-1.07, 9.35, 40.12], [-2.17, 7.8, 37.49], [1.12, 7.8, 37.49], [0.0, 6.24, 34.78], [-1.1, 9.28, 34.89], [-2.28, 7.89, 32.08], [1.1, 7.7, 32.16], [2.22, 4.7, 42.73], [-3.25, 10.9, 42.89], [-4.35, 9.35, 40.22], [3.31, 6.25, 40.12], [2.21, 4.71, 37.49], [-3.26, 10.9, 37.49], [-4.35, 9.37, 34.76], [3.22, 6.17, 34.74], [2.28, 4.65, 31.73], [-3.14, 11.18, 32.06]], "relaxed_positions_A": [[-4.38, 6.3, 7.82], [-2.19, 7.84, 7.89], [-4.38, 3.16, 7.51], [-2.19, 9.29, 9.83], [-4.38, 10.83, 9.88], [-2.19, 6.18, 9.91], [-4.38, 6.2, 12.08], [-2.19, 7.75, 12.09], [-4.38, 9.29, 12.07], [-2.19, 9.29, 14.25], [-4.38, 10.84, 14.25], [-2.19, 6.2, 14.25], [0.0, 6.2, 16.44], [-2.19, 7.74, 16.44], [-4.38, 9.29, 16.44], [-2.19, 9.29, 18.63], [-4.38, 4.65, 18.63], [-2.19, 6.2, 18.63], [-4.38, 6.2, 20.82], [-2.19, 7.74, 20.82], [0.0, 9.29, 20.82], [-2.19, 9.29, 23.01], [-4.38, 10.84, 23.01], [-2.19, 6.2, 23.01], [-4.39, 6.19, 25.19], [-2.2, 7.74, 25.18], [-4.38, 9.29, 25.2], [-2.2, 9.26, 27.4], [-4.38, 10.85, 27.36], [-2.2, 6.15, 27.32], [-4.38, 6.29, 29.45], [-2.24, 7.68, 29.49], [-4.36, 9.37, 29.71], [-0.0, 0.11, 7.82], [-6.57, 7.84, 7.89], [-4.38, 9.36, 7.51], [-6.57, 9.29, 9.83], [0.0, 4.64, 9.88], [-6.57, 6.18, 9.91], [0.0, 0.0, 12.08], [-6.57, 7.75, 12.09], [0.0, 3.1, 12.07], [2.19, 3.1, 14.25], [0.0, 4.65, 14.25], [-6.57, 6.2, 14.25], [-4.38, 6.2, 16.44], [-6.57, 7.74, 16.44], [0.0, 3.1, 16.44], [2.19, 3.1, 18.63], [-4.38, 10.84, 18.63], [-6.57, 6.2, 18.63], [0.0, 0.0, 20.82], [-6.57, 7.74, 20.82], [-4.38, 9.29, 20.82], [2.19, 3.1, 23.01], [0.0, 4.65, 23.01], [-6.57, 6.2, 23.01], [-4.38, 12.39, 25.2], [-6.57, 7.75, 25.2], [-0.0, 3.09, 25.21], [-6.55, 9.28, 27.43], [-0.01, 4.65, 27.36], [-6.56, 6.2, 27.38], [-0.0, 0.11, 29.41], [-6.61, 7.75, 29.67], [0.0, 3.24, 29.6], [-0.0, 6.3, 7.82], [-2.19, 1.65, 7.89], [0.0, 3.16, 7.51], [-2.19, 3.09, 9.83], [-4.38, 4.64, 9.88], [2.19, 6.18, 9.91], [0.0, 6.2, 12.08], [-2.19, 1.55, 12.09], [-4.38, 3.1, 12.07], [-2.19, 3.1, 14.25], [-4.38, 4.65, 14.25], [2.19, 6.2, 14.25], [4.38, 6.2, 16.44], [2.19, 7.74, 16.44], [0.0, 9.29, 16.44], [-2.19, 3.1, 18.63], [0.0, 4.65, 18.63], [2.19, 6.2, 18.63], [0.0, 6.2, 20.82], [2.19, 7.74, 20.82], [0.0, 3.1, 20.82], [-2.19, 3.1, 23.01], [-4.38, 4.65, 23.01], [2.19, 6.2, 23.01], [0.0, 6.19, 25.19], [-2.19, 1.55, 25.2], [-0.01, 9.28, 25.2], [-2.22, 3.06, 27.43], [-4.4, 4.63, 27.37], [2.17, 6.19, 27.37], [-0.02, 6.34, 29.5], [2.26, 7.6, 29.73], [-4.43, 3.17, 29.71], [-4.34, 4.74, 42.67], [-1.05, 4.74, 42.84], [-2.15, 3.19, 40.16], [-3.24, 6.29, 40.07], [-4.34, 4.75, 37.44], [-1.06, 4.75, 37.44], [-2.15, 3.19, 34.8], [-3.21, 6.35, 34.89], [-4.21, 4.75, 32.44], [-1.04, 4.84, 32.13], [0.05, 1.64, 42.67], [-5.43, 7.84, 42.84], [-6.53, 6.29, 40.16], [1.14, 3.19, 40.07], [0.04, 1.65, 37.44], [-5.44, 7.84, 37.44], [-6.53, 6.29, 34.86], [1.19, 3.25, 34.69], [-0.12, 1.69, 32.23], [-5.6, 7.69, 32.13], [-2.14, 7.84, 42.67], [1.14, 7.84, 42.84], [0.04, 6.29, 40.16], [-1.05, 9.39, 40.07], [-2.15, 7.84, 37.44], [1.13, 7.84, 37.44], [0.04, 6.3, 34.73], [-1.07, 9.35, 34.85], [-2.21, 7.89, 32.13], [1.13, 7.75, 32.13], [2.24, 4.74, 42.67], [-3.24, 10.94, 42.84], [-4.34, 9.39, 40.16], [3.33, 6.29, 40.07], [2.23, 4.75, 37.44], [-3.25, 10.94, 37.44], [-4.34, 9.4, 34.76], [3.26, 6.23, 34.73], [2.29, 4.74, 31.8], [-3.15, 11.16, 32.06]], "largest_force_eV_per_A": 0.031}, "notes_on_the_results": {"warnings": ["The Fermi level has reached r²SCAN's own valence band, whose carriers hold it back, so the barriers are less sure. The edges are read just behind the relaxed atoms.", "A negative barrier's size isn't reliable, since the edges were corrected after the charge had settled, and the k-mesh misses the band's extremum. It means that there is little or no barrier, and that the other is about the gap."]}, "run_times": ["structure search with the learned potential PET-MAD and D3 (139 atoms): 181 s on 16 vCPUs (AMD EPYC).", "r²SCAN+rVV10 potentials and edges of a bulk crystal in our DFT code (3 atoms): 10 s on 16 vCPUs (AMD EPYC).", "HSE06 band edges of a bulk crystal in our DFT code (3 atoms): 7 s on 16 vCPUs (AMD EPYC).", "r²SCAN+rVV10 relaxation of a slab in our DFT code, 3 runs (40 to 139 atoms): 65 to 575 s each on 16 vCPUs (AMD EPYC).", "r²SCAN+rVV10 single point of a slab in our DFT code (139 atoms): 448 s on 60 vCPUs (Intel Xeon).", "r²SCAN+rVV10 single point of a slab in our DFT code, 2 runs (40 to 99 atoms): 30 to 167 s each on 16 vCPUs (AMD EPYC)."]}